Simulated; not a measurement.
{"formula": "BaPd8P4", "space_group": "I4/m", "property": "Bader charges", "method": {"name": "r²SCAN, with Bader's analysis of the density", "program": "our DFT code", "known_error": "In our tests on over 100 crystals, our DFT code's and VASP's mean charges of an element differed by 0.01 e in the median, and by about 0.3 e at most, in perchlorates, where our DFT code's match a calculation with all the electrons."}, "notes": ["A Bader charge is not an oxidation state: in a salt it's usually smaller, and in an alloy it also counts how the atoms share the space.", "Our own script averages the atoms' charges, and gives any maximum of the density on a bond between two like atoms of a non-metal or metalloid to those atoms.", "Electrons between the atoms, as in an electride, count as an atom's unless the density has a maximum there."], "values": {"mean_charges_e": {"Ba": 1.41, "Pd": -0.11, "P": -0.13}, "mean_basin_volumes_Å3": {"Ba": 26.9, "Pd": 16.9, "P": 15.9}}, "structure": {"cell": {"a": 10.512, "c": 4.078}, "sites": [["Ba", "2a", 0, 0, 0], ["Pd", "8h", 0.0184, 0.3588, 0], ["Pd", "8h", 0.2511, 0.6587, 0], ["P", "8h", 0.2304, 0.4354, 0]], "relaxed_in": "r²SCAN", "starting_structure": "a guess, made by putting other elements into another crystal's structure, and relaxing or resizing it with learned potentials"}, "ground_state": {"method": "r²SCAN", "program": "our DFT code", "energy_above_hull_meV_per_atom": 0, "magnetic_order": "none"}, "run_times": {"this_property": ["Our DFT code, r²SCAN single point with Bader charges (13 atoms, 375 k-points): 14 s on 16 vCPUs (AMD EPYC)."]}}